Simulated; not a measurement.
{"formula": "Sr6N2Te3", "space_group": "R-3c", "property": "Bader charges", "method": {"name": "r²SCAN+rVV10, with Bader's analysis of the density", "program": "our DFT code", "known_error": "In our tests on over 100 crystals, our DFT code's and VASP's mean charges of an element differed by 0.01 e in the median, and by about 0.3 e at most, in perchlorates, where our DFT code's match a calculation with all the electrons."}, "notes": ["Sites are numbered by element in the order of the structure's list, and are given only where an element's atoms differ by 0.05 e or more.", "A Bader charge is not an oxidation state: in a salt it's usually smaller, and in an alloy it also counts how the atoms share the space.", "Our own script averages the atoms' charges, and gives any maximum of the density on a bond between two like atoms of a non-metal or metalloid to those atoms.", "The values leave out spin–orbit coupling.", "The remaining notes are on the crystal's structure and ground state.", "The gap in r²SCAN+rVV10 is typically 20 to 30% too narrow, by our tests."], "structure": {"cell": {"a": 12.637, "c": 13.842}, "sites": [["Sr", "36f", 0.0253, 0.1638, 0.3807], ["N", "6a", 0, 0, 0.25], ["N", "6b", 0, 0, 0], ["Te", "18e", 0.3799, 0, 0.25]], "relaxed_in": "r²SCAN+rVV10", "starting_structure": "a guess, made by putting other elements into another crystal's structure, and relaxing or resizing it with learned potentials"}, "values": {"mean_charges_e": {"Sr": 1.41, "N": -1.98, "Te": -1.51}, "charges_of_unlike_sites_e": {"N1": -2.01, "N2": -1.95}, "mean_basin_volumes_Å3": {"Sr": 20.0, "N": 21.7, "Te": 51.9}}, "ground_state": {"method": "r²SCAN+rVV10", "program": "our DFT code", "energy_above_hull_meV_per_atom": 0, "magnetic_order": "none"}, "run_times": {"this_property": ["Our DFT code, r²SCAN+rVV10 single point with Bader charges (22 atoms, 80 k-points): 15 s on 16 vCPUs (AMD EPYC)."]}}